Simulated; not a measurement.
{"formula": "SrCuSn", "space_group": "P-6m2", "property": "orbital make-up of the electronic states", "method": {"name": "r²SCAN, with Löwdin's projections of the states", "program": "our DFT code", "known_error": "In our tests on 61 crystals, our DFT code and VASP agreed within 0.05 eV on a centre and 1 point on a share nine times in ten, but another choice of orbitals often changes a share by 10 to 60% of itself, and typically moves a centre by 0.1 eV, or by 0.3 for an early metal's d and 0.7 for a metal's p."}, "notes": ["Our DFT code projects the states on free atoms' orbitals, made orthogonal by Löwdin's method, and our own script averages over energy, so counts and shares are approximate.", "A shell's centre is the mean energy of the middle 80% of its filled states, over all its element's atoms, and its marks are the means around their 10% and 90% points. Its count includes its share of the bonds, so a formally empty shell has one too.", "Energies are from the Fermi level, and states are counted down to −12 eV, or −17 for Sn 5s and Sn 5p. A shell may have gaps between its marks, so its centre is a mean and needn't be a level. Weight in a distant band can pull a mark far out, and the centre too.", "Densities of states are of both spins, and are converged to about 5%, except beside narrow peaks and in dips. Those at the Fermi level are averaged over about 0.1 eV, so beside a steep edge they take in its tail.", "The rest of the states lies in shells that aren't named, such as most elements' outer s, or in no orbital, as between the atoms. Most metals' empty p shells aren't projected on, so their neighbours' counts and shares take in part of that weight.", "The empty d shell of Sr is projected on for the shares, and not for the counts.", "The d shell of Sr is wide enough to take in part of the neighbours' states, so its weight at the Fermi level can be too high.", "These states are calculated without spin–orbit coupling, which would split Sn 5p."], "structure": {"cell": {"a": 4.581, "c": 4.344}, "sites": [["Sr", "1a", 0, 0, 0], ["Cu", "1d", "1/3", "2/3", 0.5], ["Sn", "1f", "2/3", "1/3", 0.5]], "relaxed_in": "r²SCAN", "starting_structure": "a guess, made by putting other elements into a known structure and scaling its cell"}, "values": {"filled_shells": {"Cu 3d": {"electrons_per_atom": 9.8, "centre_eV": -2.81, "lower_mark_eV": -3.3, "upper_mark_eV": -2.3}, "Sn 5s": {"electrons_per_atom": 1.7, "centre_eV": -7.24, "lower_mark_eV": -8.1, "upper_mark_eV": -3.4}, "Sn 5p": {"electrons_per_atom": 3.7, "centre_eV": -1.85, "lower_mark_eV": -3.9, "upper_mark_eV": -0.4}}, "states_at_the_fermi_level_per_eV_per_atom": 0.41, "mean_states_per_eV_per_atom_in_ranges_from_the_fermi_level": {"−1.5 to 0 eV": 0.6, "−0.3 to 0 eV": 0.45, "0 to 0.3 eV": 0.44, "0 to 1.5 eV": 0.41}, "shares_at_the_fermi_level_percent": {"Sn 5p": 58, "Sr 4d": 25, "Cu 3d": 9, "Sn 5s": 1, "the rest": 7}, "states_at_the_fermi_level_per_eV_per_atom_of_its_element": {"Sr 4d": 0.31, "Cu 3d": 0.11, "Sn 5s": 0.015, "Sn 5p": 0.72}}, "ground_state": {"method": "r²SCAN", "program": "our DFT code", "energy_above_hull_meV_per_atom": 83, "magnetic_order": "none"}, "notes_on_the_results": {"notes": ["Within 1.5 eV of the Fermi level the density of states, per eV and atom and averaged over about 0.1 eV, is highest (0.75) at −1.05 eV. Within 1.5 eV of the Fermi level it is lowest (0.28) at +1.10 eV."]}, "run_times": {"this_property": ["Our DFT code, r²SCAN single point with density of states, 2 runs (3 atoms, 648 k-points, 4,335-point k-mesh for the density of states): 19 to 21 s each on 4 vCPUs (AMD EPYC).", "Of these, the runs added for the analysis of the shells (methods run: r²SCAN) used 76 vCPU-seconds.", "Of these, the runs added for the analysis of the Fermi level (methods run: r²SCAN) used 84 vCPU-seconds.", "A calculation may also rest on runs that weren't added for it."]}}